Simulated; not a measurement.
{"formula": "Y7S", "space_group": "Cmcm", "property": "orbital make-up of the electronic states", "method": {"name": "r²SCAN, with Löwdin's projections of the states", "program": "our DFT code", "known_error": "In our tests on 61 crystals, our DFT code and VASP agreed within 0.05 eV on a centre and 1 point on a share nine times in ten, but another choice of orbitals often changes a share by 10 to 60% of itself, and typically moves a centre by 0.1 eV, or by 0.3 for an early metal's d and 0.7 for a metal's p."}, "notes": ["Our DFT code projects the states on free atoms' orbitals, made orthogonal by Löwdin's method, and our own script averages over energy, so counts and shares are approximate.", "A shell's centre is the mean energy of the middle 80% of its filled states, over all its element's atoms, and its marks are the means around their 10% and 90% points. Its count includes its share of the bonds, so a formally empty shell has one too.", "Energies are from the Fermi level, and states are counted down to −17 eV. A shell may have gaps between its marks, so its centre is a mean and needn't be a level. Weight in a distant band can pull a mark far out, and the centre too.", "Densities of states are of both spins, and are converged to about 5%, except beside narrow peaks and in dips. Those at the Fermi level are averaged over about 0.1 eV, so beside a steep edge they take in its tail.", "The rest of the states lies in shells that aren't named, such as most elements' outer s, or in no orbital, as between the atoms. Most metals' empty p shells aren't projected on, so their neighbours' counts and shares take in part of that weight.", "The d shell of Y is wide enough to take in part of the neighbours' states, so its weight in the filled states and at the Fermi level can be too high."], "caution": "The crystal's structure or ground state is in some doubt; see the notes after the results.", "values": {"filled_shells": {"Y 4d": {"electrons_per_atom": 2.1, "centre_eV": -1.11, "lower_mark_eV": -3.5, "upper_mark_eV": -0.3}, "S 3p": {"electrons_per_atom": 4.7, "centre_eV": -5.26, "lower_mark_eV": -5.9, "upper_mark_eV": -3.6}}, "states_at_the_fermi_level_per_eV_per_atom": 0.64, "mean_states_per_eV_per_atom_in_ranges_from_the_fermi_level": {"−1.5 to 0 eV": 1.01, "−0.3 to 0 eV": 0.68, "0 to 0.3 eV": 0.76, "0 to 1.5 eV": 1.24}, "shares_at_the_fermi_level_percent": {"Y 4d": 86, "S 3p": 1, "the rest": 14}, "states_at_the_fermi_level_per_eV_per_atom_of_its_element": {"Y 4d": 0.63, "S 3p": 0.043}}, "structure": {"cell": {"a": 3.763, "b": 12.372, "c": 20.528}, "sites": [["Y", "4c", 0, 0.0024, 0.25], ["Y", "8f", 0, 0.1395, 0.0254], ["Y", "8f", 0, 0.2772, 0.6632], ["Y", "8f", 0, 0.449, 0.1094], ["S", "4c", 0, 0.3303, 0.25]], "relaxed_in": "r²SCAN", "starting_structure": "a guess, made by putting other elements into a known structure and scaling its cell"}, "ground_state": {"method": "r²SCAN", "program": "our DFT code", "energy_above_hull_meV_per_atom": 99, "magnetic_order": "antiferromagnetic"}, "notes_on_the_results": {"notes": ["Within 1.5 eV of the Fermi level the density of states, per eV and atom and averaged over about 0.1 eV, is highest (1.84) at +0.95 eV. Within 1.5 eV of the Fermi level it is lowest (0.64) at the Fermi level.", "The remaining notes are on the crystal's structure and ground state.", "The crystal's relaxation moved far from the starting structure.", "DFT often gives a metal weak moments that the real one lacks, so this one's may not be real."]}, "run_times": {"this_property": ["Our DFT code, r²SCAN single point with density of states (32 atoms, 90 k-points, 432-point k-mesh for the density of states, spin-polarised): 10 min on 16 vCPUs (AMD EPYC).", "Our DFT code, r²SCAN single point with density of states (32 atoms, 90 k-points, 432-point k-mesh for the density of states, spin-polarised): 13 min on 32 vCPUs (Intel Xeon).", "Together these used 9.8 vCPU-hours."]}}